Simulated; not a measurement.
{"property": "local vibrational modes of a defect", "host": "β-Ga₂O₃", "formula": "Ga2O3", "defect": "C on a site of O paired with Ti on a site of Ga", "symbol": "C_O–Ti_Ga", "charge": "+1", "space_group_of_the_host": "C2/m", "series": ["Local modes of C on a site of O paired with another defect, in β-Ga₂O₃", "Local modes of C_O–Ti_Ga in β-Ga₂O₃, by charge", "Local modes of C_O–Ti_Ga(+1) across hosts"], "method": "Every value is calculated by DFT, and not measured, in the plane-wave PAW program VASP 6.6.1, and is in the meta-GGA r²SCAN unless it's under another method's name. The cell has 80 sites, on the lattice of r²SCAN in our DFT code, with one mean-value k-point, a cutoff of 500 eV and the PAW files C_GW_new, Ga_d_GW, O_GW_new and Ti_sv_GW. Its charge has a uniform background, and its forces no correction for that. Each run began with a rough one in PBEsol, from neutral atoms, whose mismatch in charge can set off a BRMIX warning there. The form and spin that it starts from were the lowest at this charge in HSE06, in a search of many sites, shapes and spins in our DFT code, on an earlier build, in which this charge is stable for some Fermi levels. That leaves out states whose carrier spreads into the host's bands. Such a search misses a lower form in about 4% of cases. r²SCAN relaxed that start, and moved the light atom (C#1) by ±0.02 Å along three axes. The other force constants began as the perfect supercell's in r²SCAN, with guessed springs for new bonds. Those that a local mode needs were then calculated, by further moves along it, until at least 95% of it lay along calculated moves. That analysis is by our own code. To compare methods, the screened hybrid HSE06 and the GGAs PBEsol and RPBE were each set to relax the defect in that cell, and to move one light atom there along its stiffest axis. All keep that one lattice. Each method's own would change its values. There is no dispersion term, spin–orbit coupling, temperature or zero-point expansion of the lattice.", "lab_check": "For modes of heavier atoms, r²SCAN passed a check against 45 measured lines in semiconductors, with none in an oxide. It found no mode for one. Its harmonic values of the rest were 2.0% off on average and 9% at worst, and its changes between defects in one host were 8% off, with the right sign in 269 of the 270 that were over 3%. HSE06 was about 2% off, and PBEsol and RPBE 3 to 4% too low. Over both H and heavier atoms, 45 isotope shifts were 4.6% off. Most of the measured lines were read in abstracts, reviews and tables, and no mode in a gap of the host's bands was among them.", "known_error": "In 95 defects in oxides, nitrides and other crystals with wide gaps, a cell of about twice this size changed local modes by 0.5% on average and 2.6% at most, but for one that relaxed otherwise. A 2×2×2 k-mesh changed those of about 120 defects by 0.2% on average and 3% at most. Harder PAW files at 950 eV changed 115 defects' modes by 0.5% on average and 7% at most. Moving every atom changed three defects' by at most 0.2%. A mode near a band's edge can count as local in one cell and not in another, and one can be missed if it's weakly localised, above all in a gap, or if it lies mostly on a displaced neighbour. Under 1,000 cm⁻¹ HSE06's values, which come from its forces, are now and then rough. ", "definitions": "A local mode here lies outside the perfect crystal's phonon bands (over 1% above their top, or in a gap and 2.5% clear of them), and has at least 30% of its kinetic energy on the light atoms and their neighbours. The defect's other atoms may have modes of their own, which are given apart, and only where they were calculated and lie over 2% above the bands. The point group is that of the atoms within about 3 Å of the defect, to 0.05 Å. Modes that it makes degenerate are given as one, at their mean, since the cell's shape and its k-points can split them, and can lower the point group too. Wavenumbers are harmonic unless they're called anharmonic, and are for each element's commonest isotope. Whether a mode shows in infrared absorption or Raman scattering isn't calculated. A light atom's force constants and own wavenumbers are with every other atom held, along its three principal axes, and aren't lines of a spectrum. Its quartiles are those of the wavenumbers among which its kinetic energy along that axis is shared once all atoms move. Inside the host's bands these are rough, since they rest mostly on the perfect crystal's force constants, and are no sharp lines. A small v is a vacancy.", "structure_in_r²SCAN": {"shape": "One C lies 0.66 Å from a 3-fold site of O, with 1 O at 1.56 Å, 2 Ga at 1.96 to 1.97 Å and 1 Ti at 2.04 Å. One Ti lies on a 6-fold site of Ga, with 5 O at 1.89 to 2.15 Å and 1 C at 2.04 Å. Those two atoms are 2.04 Å apart.", "point_group": "Cs", "atoms_Å": {"C#1": "0.000 0.000 0.000", "O#2": "-0.378 -0.002 1.515", "Ga#3": "-0.925 -1.500 -0.865", "Ga#4": "-0.921 1.505 -0.866", "Ti#5": "2.006 0.004 -0.383"}, "largest_force_left_eV/Å": 0.009}, "electrons_in_r²SCAN": {"net_spin_μB": 0, "least_gap_within_one_spin_at_the_k_point_eV": 2.97, "energies_of_other_net_spins_above_it_unrelaxed_eV": {"2 μB": 2.69}}, "top_of_the_host's_phonon_bands_in_r²SCAN": "809 cm⁻¹, from the force constants of a perfect cell of 170 sites. Those lack the long-range field of the longest longitudinal optical waves, which may lie higher, or in a gap. Without that field a gap among the optical bands can also close, and a mode in it then isn't listed.", "local_modes": "In r²SCAN none was found about C#1, whose motion is shared among the host's own modes, or only weakly localised.", "light_atoms_in_r²SCAN": [{"atom": "C#1", "neighbours_Å": {"O#2": 1.561, "Ga#3": 1.963, "Ga#4": 1.966, "Ti#5": 2.042}, "principal_axes": [{"axis": "-1.00 -0.05 0.07", "force_constant_eV/Å²": 24.2, "own_wavenumber_cm⁻¹": 741, "quartiles_cm⁻¹": [750, 790, 790]}, {"axis": "-0.05 1.00 0.03", "force_constant_eV/Å²": 22.0, "own_wavenumber_cm⁻¹": 706, "quartiles_cm⁻¹": [720, 760, 760]}, {"axis": "-0.07 0.02 -1.00", "force_constant_eV/Å²": 17.7, "own_wavenumber_cm⁻¹": 633, "quartiles_cm⁻¹": [600, 690, 700]}]}], "own_wavenumber_of_C#1_along_its_stiffest_axis": {"by_method_cm⁻¹": {"r²SCAN": 741, "HSE06": 751, "PBEsol": 722, "RPBE": 732}, "methods'_range_as_%_of_their_mean": 3.9}, "bonds_by_method_Å": {"C#1–O#2": {"r²SCAN": 1.561, "HSE06": 1.532, "PBEsol": 1.528, "RPBE": 1.549}}, "host_crystal": {"primitive_cell_Å": ["0.0000 3.0398 0.0000", "-1.3888 0.0000 5.6410", "6.1283 -1.5199 0.0022"], "supercell_matrices": {"80 sites": [[-1, 1, -1], [2, 0, -1], [-3, -1, -1]]}}, "run_times": ["r²SCAN relaxation, force constants and local modes, in VASP, in the small cell (80 atoms): 3,798 s on 16 vCPUs (AMD EPYC).", "HSE06 relaxation and displacements, in VASP, in the small cell (80 atoms): 5,752 s on 32 vCPUs (Intel Xeon).", "PBEsol relaxation and displacements, in VASP, in the small cell (80 atoms): 387 s on 16 vCPUs (AMD EPYC).", "RPBE relaxation and displacements, in VASP, in the small cell (80 atoms): 480 s on 16 vCPUs (AMD EPYC).", "r²SCAN single point at another spin, in VASP, in the small cell (80 atoms): 365 s on 16 vCPUs (AMD EPYC)."]}